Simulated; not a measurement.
{"formula": "Ca2Pd3O8", "space_group": "R-3m", "property": "lattice thermal conductivity", "of": {"temperature_K": 300}, "method": {"name": "the phonons' Boltzmann equation with three-phonon, four-phonon and isotope scattering, and wave-like tunnelling between branches, on forces from r²SCAN", "program": "The DFT code, phono3py 4.13 and FourPhonon 1.3, with our own scripts for the force constants", "known_error": "In our test of r²SCAN near 300 K on 44 crystals that are bonded in three dimensions, it lay typically 13% above single crystals' measured values and 50% above polycrystals', and one in ten was off by a factor of 2."}, "notes": ["The conductivity is a mean over directions, for the perfect lattice as it is at 0 K, whether or not that survives to this temperature.", "The force constants were fitted to the forces in 88 randomly displaced supercells, with Born charges found by perturbation theory with r²SCAN.", "The strongest bonds set the cubic forces' share, which says little of a loosely held atom.", "The carriers' medians are weighted by the heat that each mode carries, and that of the free path needn't be the product of the other two. These medians follow whichever modes still carry the heat, so more scattering can raise them.", "Branches are counted from the lowest at each wavevector.", "The phonons' mesh has 729 wavevectors, and a listed mode's share of the heat is that of all its equivalent wavevectors together. The modes nearest Γ also stand for the longer waves that the mesh misses, so their shares, and those of the lowest frequencies, depend on the mesh.", "Tunnelling between branches is in the conductivity, and is left out of the shares of the heat and of the medians.", "The grains' walls are taken to scatter every phonon. The values by axis within one grain include tunnelling.", "The crystal is taken as perfectly ordered, and any mixing of its elements on one kind of site, as in a solid solution, would usually lower the conductivity, and greatly if their masses differ widely.", "An element's sites are numbered in the order in which the structure lists them.", "Wavevectors q are in the reciprocal axes of the conventional cell.", "The remaining notes are on the crystal's structure and ground state.", "In our tests on compounds of Rh, Ir, Pd, Pt or Au with oxygen or a halogen, the gap in r²SCAN was typically 30 to 50% narrower than HSE06's, which may itself be too wide."], "caution": "The crystal's structure or ground state is in some doubt; see the notes after the results.", "values": {"conductivity_W_per_m_K": 27, "conductivity_by_axis_W_per_m_K": {"a": 31, "b": 31, "c": 18}, "isotopically_pure_conductivity_W_per_m_K": 28, "conductivity_in_100_nm_grains_W_per_m_K": 13, "conductivity_by_axis_within_one_100_nm_grain_W_per_m_K": {"a": 16, "b": 16, "c": 8.0}, "frequency_below_which_heat_is_carried_in_100_nm_grains_cm-1": {"50%": 108, "90%": 275}, "percent_of_heat_by_the_lowest_three_branches_in_100_nm_grains": 61, "lattice_thermal_diffusivity_mm2_per_s": 11, "isochoric_heat_capacity_MJ_per_m3_K": 2.4, "heat_carriers": {"median_free_path_nm": 89, "median_speed_km_per_s": 3.3, "median_lifetime_ps": 24, "percent_of_heat_capacity_that_carries_half_the_heat": 1.7}, "frequency_below_which_heat_is_carried_cm-1": {"50%": 81, "90%": 194}, "percent_of_heat_by_frequency_cm-1": {"0 to 50": 30, "50 to 100": 35, "100 to 150": 17, "150 to 200": 9, "200 to 250": 3, "250 to 300": 2, "over 300": 4}, "percent_of_heat_by_branch": {"1": 23, "2": 28, "3": 27, "4": 6, "5": 3, "6": 2, "7 to 39": 11}, "modes_that_carry_the_most_heat": [{"branch": 3, "at": "q = (1/9, 0, 0)", "equivalent_wavevectors": 6, "frequency_cm-1": 45, "speed_km_per_s": 6.5, "lifetime_ps": 120, "percent_of_heat": 6.5}, {"branch": 2, "at": "q = (1/9, 0, 0)", "equivalent_wavevectors": 6, "frequency_cm-1": 23, "speed_km_per_s": 3.4, "lifetime_ps": 230, "percent_of_heat": 3.5}, {"branch": 2, "at": "q = (0, 1/9, 1/3)", "equivalent_wavevectors": 6, "frequency_cm-1": 33, "speed_km_per_s": 3.4, "lifetime_ps": 200, "percent_of_heat": 2.7}, {"branch": 1, "at": "q = (1/9, 0, 1/3)", "equivalent_wavevectors": 6, "frequency_cm-1": 33, "speed_km_per_s": 3.3, "lifetime_ps": 200, "percent_of_heat": 2.6}, {"branch": 3, "at": "q = (1/9, 1/9, 0)", "equivalent_wavevectors": 6, "frequency_cm-1": 78, "speed_km_per_s": 6.1, "lifetime_ps": 52, "percent_of_heat": 2.0}, {"branch": 1, "at": "q = (1/9, 0, 0)", "equivalent_wavevectors": 6, "frequency_cm-1": 19, "speed_km_per_s": 2.8, "lifetime_ps": 180, "percent_of_heat": 1.9}, {"branch": 3, "at": "q = (1/9, 1/9, 1/3)", "equivalent_wavevectors": 12, "frequency_cm-1": 84, "speed_km_per_s": 5.8, "lifetime_ps": 29, "percent_of_heat": 1.9}, {"branch": 3, "at": "q = (1/9, 0, 1/3)", "equivalent_wavevectors": 6, "frequency_cm-1": 56, "speed_km_per_s": 5.5, "lifetime_ps": 44, "percent_of_heat": 1.6}], "heat_capacity_weighted_anharmonic_linewidth_percent_of_frequency": 0.56, "cubic_forces_at_classical_thermal_displacements_percent_of_harmonic": 14, "four_phonon_percent_of_heat_carrying_phonons_scattering": 3, "tunnelling_percent_of_conductivity": 1}, "structure": {"cell": {"a": 6.118, "c": 15.475}, "sites": [["Ca", "6c", 0, 0, 0.3531], ["Pd", "9d", 0.5, 0, 0.5], ["O", "6c", 0, 0, 0.103], ["O", "18h", 0.1499, 0.8501, 0.2375]], "relaxed_in": "r²SCAN", "starting_structure": "a guess, made by putting other elements into another crystal's structure, and relaxing or resizing it with learned potentials"}, "ground_state": {"method": "r²SCAN", "program": "dft", "energy_above_hull_meV_per_atom": 0, "magnetic_order": "none"}, "notes_on_the_results": {"notes": ["The conductivity would be 3% higher without four-phonon scattering, and 1% lower in the relaxation-time approximation.", "Our own correction for the longest sound waves, which phono3py's mesh samples poorly, gives 11% of the conductivity.", "By the fitted force constants, the lowest optical mode at Γ is 165 cm⁻¹, moving the atoms mostly perpendicular to c, with 78% of its kinetic energy on Pd and 22% on O (22% on O2); and the lowest mode of the waves that double the cell, at q = (0, 0, 3/2), is 71 cm⁻¹, moving the atoms mostly perpendicular to c, with 74% of its kinetic energy on Pd and 25% on O (16% on O2). A mode can be low because its atoms are heavy, so these shares needn't show which atom is held most loosely.", "A separate calculation of its harmonic spectrum, by frozen waves, found no imaginary mode at its own wavevectors.", "The remaining notes are on the crystal's structure and ground state.", "Learned potentials relaxed some other structures of this formula and put them higher, and DFT didn't calculate them, so one may still be lower."]}, "run_times": {"this_property": ["Drawing of randomly displaced supercells: 2 s on 4 vCPUs (AMD EPYC).", "r²SCAN single point, 80 runs: from 9 s (52 atoms, 9 k-points) to 39 s (65 atoms, 3×3×3 k-mesh) on 16 vCPUs (AMD EPYC), summing to 19 min.", "r²SCAN single point, 12 runs (39 atoms, 12 k-points): 20 to 33 s each on 4 vCPUs (AMD EPYC), summing to 5.8 min.", "r²SCAN DFPT permittivity and Born charges with their ground state (13 atoms, 5×5×5 k-mesh, further k-points of its own for the field's response): 17 s on 16 vCPUs (AMD EPYC).", "phono3py and FourPhonon, phonon Boltzmann transport with three-phonon scattering and randomly sampled four-phonon processes, after a fit of force constants to given forces (13 atoms, 729 three-phonon q-points): 5.7 min on 16 vCPUs (AMD EPYC).", "Together these used 7.1 vCPU-hours."]}}